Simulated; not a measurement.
{"formula": "CuMnCrSe4", "space_group": "Imma", "property": "Bader charges", "method": {"name": "r²SCAN, with Bader's analysis of the density", "program": "our DFT code", "known_error": "In our tests on over 100 crystals, our DFT code's and VASP's mean charges of an element differed by 0.01 e in the median, and by about 0.3 e at most, in perchlorates, where our DFT code's match a calculation with all the electrons."}, "notes": ["A Bader charge is not an oxidation state: in a salt it's usually smaller, and in an alloy it also counts how the atoms share the space.", "Our own script averages the atoms' charges, and gives any maximum of the density on a bond between two like atoms of a non-metal or metalloid to those atoms.", "Electrons between the atoms, as in an electride, count as an atom's unless the density has a maximum there.", "The remaining notes are on the crystal's structure and ground state.", "Without a U, r²SCAN can turn an insulating sulfide or selenide with moments into a metal, as r²SCAN did GaV₄S₈ in our tests, though most such metals had no gap in HSE06 either.", "r²SCAN can give a metal moments that are too large, or that the real one lacks, and can choose the wrong order."], "structure": {"cell": {"a": 7.415, "b": 7.343, "c": 10.34}, "sites": [["Cu", "4e", 0, 0.25, 0.6215], ["Mn", "4c", 0.25, 0.25, 0.25], ["Cr", "4a", 0, 0, 0], ["Se", "8h", 0, 0.0137, 0.2442], ["Se", "8i", 0.2331, 0.25, 0.0073]], "relaxed_in": "r²SCAN", "starting_structure": "a guess, made by putting other elements into another crystal's structure, and relaxing or resizing it with learned potentials"}, "values": {"mean_charges_e": {"Cu": 0.49, "Mn": 1.18, "Cr": 1.26, "Se": -0.73}, "mean_basin_volumes_Å3": {"Cu": 15.0, "Mn": 10.7, "Cr": 10.5, "Se": 26.1}}, "ground_state": {"method": "r²SCAN", "program": "our DFT code", "energy_above_hull_meV_per_atom": 0, "magnetic_order": "ferromagnetic"}, "run_times": {"this_property": ["Our DFT code, r²SCAN single point with Bader charges (14 atoms, 300 k-points, spin-polarised): 86 s on 16 vCPUs (AMD EPYC)."]}}